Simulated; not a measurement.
{"material": "SiC₂N₄(100) on HfN(100)", "what": "A dielectric film's permittivity, and the inverse capacitance of its ideal interface, calculated in r²SCAN+rVV10", "method": "The two crystals were to be joined by the learned potential PET-MAD, and then relaxed and gated in r²SCAN+rVV10.", "no_value": "The search with the learned potential PET-MAD found no abrupt interface. In its best placings, atoms crossed it, moved far, formed molecules or collapsed together.", "bulk_crystal": {"method": "The dielectric response of the film's bulk crystal in r²SCAN+rVV10, along the film's normal, at 0 K and in a fixed cell", "program": "dft", "known_error": "Against measurements, the electronic value was 5% too high on average (41 crystals). The static one was a median of 5% off (43), but up to 60% too high where a mode is soft, and over three times too high in rutile.", "why_null": "The crystal has an unstable mode at 0 K, and so no static permittivity.", "pressure_at_this_lattice_GPa": -0.1, "static_permittivity": null, "electronic_permittivity": 2.49}, "run_times": ["structure search with the learned potential PET-MAD and D3, with no result: 217 s on 16 vCPUs (Intel Xeon).", "r²SCAN+rVV10 dielectric response of the bulk crystal (14 atoms): 50 s on 16 vCPUs (AMD EPYC)."]}